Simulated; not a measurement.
{"material": "amorphous Al₄₇Y₄₁Si₁₂ oxide", "family": "silicate, aluminate and oxynitride glasses", "design": {"Al": 47, "Mg": 0, "Sr": 0, "La": 0, "Y": 41, "Sc": 0, "Ta": 0, "Ti": 0, "nitrogen": 0}, "nominal_atomic_percent": {"Al": 18.36, "Y": 16.02, "Si": 4.69, "O": 60.94}, "method": "One small cell of this glass, which a learned potential quenched from the melt. r²SCAN in the DFT code relaxed the atoms without spin, in a cell whose volume the potential had set, and HSE06 was run on the result. A gap lies between a cell's highest filled and lowest empty levels at Γ, so tail and defect states count. The formation energy is from the elements' crystals and O₂ and N₂ molecules, with no correction. The quench is many orders of magnitude faster than any real melt's, and the glass has no hydrogen or pores, so a deposited film may be denser or lighter. This composition may crystallise or unmix when it is really melted.", "check_against_measurements": "None of these values has been checked against measurements.", "atoms_in_the_cell": {"Al": 15, "O": 50, "Si": 4, "Y": 13}, "shows_crystalline_order": false, "formation_energy_ev_per_atom": -3.373, "r2scan_gap_ev": 4.248, "hse06_gap_ev": 5.274, "relaxation": {"converged": true, "steps": 7, "energy_change_ev": -0.08, "largest_force_left_ev_per_angstrom": 0.015}, "structure_from_the_learned_potential": {"cubic_cell_side_angstrom": 10.181, "positions_angstrom": {"Al": [[1.952, 5.134, 1.823], [6.105, 1.715, 7.993], [3.16, 2.805, 6.94], [1.68, 3.411, 9.835], [5.671, 8.675, 9.509], [9.715, 6.386, 6.63], [1.002, 0.725, 6.281], [7.335, 3.479, 4.347], [4.436, 6.734, 8.278], [8.293, 8.589, 0.662], [1.587, 9.077, 3.86], [6.331, 6.558, 4.993], [4.51, 3.652, 9.821], [1.736, 8.307, 7.72], [9.511, 5.48, 9.868]], "O": [[6.495, 0.317, 6.959], [1.924, 1.59, 0.379], [2.949, 3.128, 8.651], [0.09, 7.966, 7.173], [8.26, 4.406, 0.215], [2.612, 4.556, 3.551], [0.21, 2.923, 8.959], [2.277, 9.881, 7.003], [0.637, 5.629, 5.447], [2.127, 9.852, 2.284], [4.781, 9.658, 0.502], [2.801, 6.892, 7.477], [0.667, 0.138, 4.677], [8.035, 9.799, 4.412], [3.691, 1.827, 2.428], [0.336, 5.021, 2.631], [8.285, 6.759, 5.625], [1.678, 2.38, 6.087], [2.627, 6.797, 1.819], [2.918, 8.324, 4.674], [9.219, 7.058, 0.579], [4.791, 6.216, 3.851], [1.876, 8.914, 9.369], [5.364, 6.294, 6.671], [7.419, 9.385, 2.02], [6.247, 8.356, 5.309], [4.871, 4.888, 8.502], [4.692, 8.69, 8.038], [4.268, 1.449, 7.124], [5.122, 1.937, 9.559], [5.859, 3.703, 1.125], [7.068, 7.283, 3.297], [3.993, 4.125, 6.099], [6.414, 3.349, 7.246], [1.012, 5.066, 0.138], [7.752, 4.426, 2.859], [9.728, 0.652, 7.263], [7.749, 1.854, 8.745], [9.667, 9.723, 0.853], [5.066, 7.084, 10.006], [8.847, 3.093, 5.163], [7.41, 8.878, 9.373], [9.31, 5.432, 8.068], [3.183, 4.071, 0.871], [6.429, 4.724, 5.247], [6.107, 2.422, 3.679], [0.24, 8.183, 3.131], [8.001, 2.06, 1.583], [0.925, 1.996, 2.72], [5.334, 9.546, 3.338]], "Si": [[5.439, 4.601, 6.812], [2.223, 1.315, 1.994], [6.829, 8.908, 3.706], [7.524, 3.646, 1.406]], "Y": [[9.176, 6.412, 3.493], [8.16, 9.232, 6.585], [3.369, 0.454, 9.092], [4.571, 7.686, 2.087], [1.084, 8.086, 0.983], [4.605, 3.932, 3.077], [9.327, 0.503, 2.902], [5.777, 1.071, 1.773], [9.524, 1.053, 9.46], [2.948, 6.178, 5.222], [0.737, 3.589, 4.314], [8.755, 3.293, 7.462], [4.576, 9.676, 5.995]]}}, "structure_relaxed_by_dft": {"cubic_cell_side_angstrom": 10.181, "positions_angstrom": {"Al": [[1.945, 5.135, 1.831], [6.145, 1.726, 7.996], [3.182, 2.799, 6.923], [1.693, 3.44, 9.809], [5.66, 8.677, 9.504], [9.721, 6.393, 6.65], [1.022, 0.728, 6.252], [7.318, 3.451, 4.392], [4.427, 6.728, 8.28], [8.284, 8.584, 0.647], [1.568, 9.058, 3.856], [6.33, 6.579, 5.01], [4.528, 3.648, 9.829], [1.752, 8.329, 7.705], [9.495, 5.476, 9.887]], "O": [[6.53, 0.317, 6.97], [1.92, 1.584, 0.37], [2.963, 3.092, 8.641], [0.108, 7.978, 7.157], [8.274, 4.388, 0.265], [2.606, 4.555, 3.552], [0.232, 2.924, 8.934], [2.299, 9.904, 6.988], [0.614, 5.63, 5.438], [2.089, 9.845, 2.275], [4.776, 9.669, 0.495], [2.797, 6.894, 7.477], [0.657, 0.128, 4.662], [8.025, 9.816, 4.384], [3.672, 1.82, 2.43], [0.328, 5.011, 2.625], [8.29, 6.78, 5.651], [1.705, 2.376, 6.061], [2.612, 6.803, 1.83], [2.891, 8.313, 4.682], [9.224, 7.063, 0.578], [4.781, 6.222, 3.853], [1.854, 8.954, 9.352], [5.377, 6.309, 6.686], [7.411, 9.35, 2.021], [6.264, 8.373, 5.308], [4.869, 4.881, 8.499], [4.678, 8.7, 8.038], [4.312, 1.463, 7.114], [5.155, 1.942, 9.561], [5.846, 3.692, 1.161], [7.062, 7.275, 3.314], [4.004, 4.13, 6.094], [6.433, 3.358, 7.242], [1.012, 5.082, 0.134], [7.72, 4.405, 2.903], [9.734, 0.657, 7.21], [7.79, 1.858, 8.757], [9.655, 9.715, 0.833], [5.043, 7.095, 10.012], [8.852, 3.106, 5.173], [7.392, 8.86, 9.366], [9.305, 5.439, 8.088], [3.171, 4.074, 0.845], [6.422, 4.741, 5.256], [6.067, 2.397, 3.766], [0.222, 8.164, 3.126], [7.948, 2.05, 1.648], [0.913, 1.997, 2.705], [5.332, 9.527, 3.337]], "Si": [[5.455, 4.613, 6.807], [2.204, 1.308, 1.982], [6.833, 8.898, 3.692], [7.511, 3.641, 1.444]], "Y": [[9.17, 6.393, 3.512], [8.188, 9.222, 6.541], [3.375, 0.484, 9.077], [4.549, 7.676, 2.087], [1.073, 8.084, 0.957], [4.622, 3.94, 3.124], [9.318, 0.475, 2.857], [5.759, 1.065, 1.802], [9.598, 1.021, 9.397], [2.932, 6.183, 5.219], [0.736, 3.586, 4.296], [8.764, 3.308, 7.473], [4.621, 9.707, 5.997]]}}, "run_times": ["a learned potential's quench at 7 K/ps in LAMMPS, 4 melts to a run, 4 runs (402 atoms): 3,063 to 4,642 s each on 4 vCPUs (AMD EPYC).", "a learned potential's quench of 6 small cells in LAMMPS (82 atoms): 174 s on 4 vCPUs (AMD EPYC).", "r²SCAN relaxation, 6 runs (79 to 82 atoms): 22 to 71 s each on 16 vCPUs (AMD EPYC, Intel Xeon).", "r²SCAN single point, 6 runs (79 to 82 atoms): 6 to 9 s each on 16 vCPUs (AMD EPYC, Intel Xeon).", "HSE06 single point, 6 runs (79 to 82 atoms): 18 to 41 s each on 16 vCPUs (AMD EPYC, Intel Xeon)."]}